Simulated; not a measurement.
{"material": "P4/mmm MnIr(110) on Pna2₁ CdP₂(100)", "family": "metals on semiconductors and insulators", "design": {"substrate": "CdP2", "film": "MnIr", "fit": 1}, "method": "One abrupt interface between two stoichiometric slabs in vacuum, at 0 K, with the film strained to the substrate. Indices are on the axes of each space group's standard setting. Each crystal was relaxed beforehand in r²SCAN+rVV10 in VASP. The learned potential PET-MAD ranked its faces and endings, and with D3 chose the arrangement, and but for magnetic metals and some other magnets set the film's thinning and inner displacements and each slab's far face, which DFT holds as they are. r²SCAN+rVV10 in our DFT code (PAW, 480 eV, dipole correction) relaxed up to 6 Å on each side of the interface, and the same atoms of each slab alone, for up to three pairs of endings. The values are those of the pair with the highest work of separation less the cost of its two cuts, which is the potential's less what the bare slabs gain in DFT. Band edges are those of the unstrained bulk crystals in HSE06, plus any spin–orbit shift from r²SCAN in VASP, lined up by the atoms' potentials in each slab's middle, and followed to the interface along any field there.", "check_against_measurements": {"summary": "The barriers were compared with published measurements on 249 pairs, whatever face was measured and with a pair's two barriers related by its measured gap, and were 0.45 eV off for electrons and 0.53 for holes (root mean square), with the largest misses on wide gaps. Their differences between two substrates under one metal beat predicting none, though for electrons only narrowly without the gaps of over 5 eV, but those between two metals on one substrate didn't: they were 0.44 eV off against 0.38, though 70% of those measured at 0.2 eV or more had the right sign. The works were compared with those of 62 pairs, mostly from liquid drops on ceramics or glass and then raised by 28% (the median by which the solid metals' calculated surface energies exceed their liquids' measured surface tensions), and were 0.76 J/m² too high on average, most of all on nitrides, SiC and diamond, and their differences were worse than predicting none (1.04 against 0.54 J/m²). The dipole is unchecked. Where two metals' barriers were calculated to differ by 0.65 eV or more, the measured difference was typically a third of that, so a ranking of metals is the calculation's, and may not hold in real contacts. The 25 electron barriers that were calculated at 0.6 eV or less, with 1.5 eV or more for holes, were 0.5 eV too low on average. About a fifth of the library was added after this comparison: most of its magnets, ordered alloys and semimetals, every crystal of over 24 atoms, and those with Pr, Nd or a noble gas. Eleven electron barriers with those metals, seven of them Cr's, were then 0.77 eV off, or 0.43 without Cr on BN, which was 2.2 eV too low. Three more were stopped unfinished.", "properties": {"electron barrier": {"bar": "missed, with an error in a change of substrate of 0.63 eV, against a bar of 0.40 and 1.31 for predicting no change", "least_change_taken_as_resolved": "0.65 eV"}, "hole barrier": {"bar": "missed, with an error in a change of substrate of 0.80 eV, against a bar of 0.40 and 1.71 for predicting no change", "least_change_taken_as_resolved": "0.8 eV"}}, "failed": {"a barrier's change between two metals on one substrate": "an error of 0.44 eV, against a bar of 0.40 and 0.38 for predicting no change", "work of separation": "an error in a change of 1.04 J/m², against a bar of 0.45 and 0.54 for predicting no change"}}, "known_limit": "Against measurements of liquid metals on crystals with a gap, this method's works of separation did worse than predicting no change. They are those of ideal, clean faces, and can be many times the measured ones, above all on diamond, SiC and nitrides.", "warnings": ["r²SCAN often makes a magnetic metal's moments too large, as it may MnIr's.", "Nothing tests how far the two crystals would react in time, or whether this interface could be grown. Other faces, endings or oxygen contents can give very different values."], "substrate": {"formula": "CdP2", "space_group": "Pna2_1", "lattice_lengths_A": [9.919, 5.402, 5.17], "face": "(100)", "cells_in_the_ending": 1, "outer_planes_before_relaxing": "Cd, P at 0.3 Å, P₂ at 1.5 Å, P at 2.7 Å", "on_the_relaxed_bare_face": "each element's outermost atom lies at a depth of 0.0 Å for P and 0.3 Å for Cd", "hse06_gap_eV": 2.12, "r2scan_rvv10_gap_without_spin_orbit_coupling_eV": 1.6, "spin_orbit_coupling_included": true, "bare_ionisation_energy_eV": 5.06, "bare_electron_affinity_eV": 2.94}, "film": {"formula": "MnIr", "space_group": "P4/mmm", "lattice_lengths_A": [2.728, 2.728, 3.598], "face": "(110)", "cells_in_the_ending": 1, "outer_planes_before_relaxing": "MnIr, MnIr at 1.9 Å", "on_the_relaxed_bare_face": "each element's outermost atom lies at a depth of 0.0 Å for Mn and 0.1 Å for Ir", "note": "The lattice lengths are the unstrained crystal's, and the bare levels the strained film's.", "bare_work_function_eV": 4.87}, "fit": "2 cells of MnIr(110) on 1 of CdP₂(100), with [1-1-1] along [001], in 27.9 Å² and 48 atoms; the film is strained by +4.5% and −3.8% in the plane and −0.4% along its normal", "values": {"electron_barrier_eV": 1.0, "hole_barrier_eV": 1.12, "work_of_separation_J_per_m2": 2.57, "shortest_distance_across_A": 2.33, "interface_dipole_eV": 0.93}, "standard_errors": {}, "definitions": {"electron_barrier_eV": "The substrate's conduction edge less the Fermi level.", "hole_barrier_eV": "The Fermi level less the substrate's valence edge.", "work_of_separation_J_per_m2": "The energy to part the interface into two relaxed slabs, with the film still strained.", "shortest_distance_across_A": "The shortest distance between an atom of the substrate and one of the film.", "interface_dipole_eV": "How far joining raises the film's levels against the substrate's, from where a common vacuum level puts them."}, "search": ["the learned potential PET-MAD, with D3's dispersion, relaxed 32 placings, and has a work of separation of 2.64 J/m² for this one", "CdP₂ ends, before relaxing and in one cell of its face, in Cd, P at 0.3 Å, P₂ at 1.5 Å, P at 2.7 Å", "MnIr ends, before relaxing and in one cell of its face, in MnIr, MnIr at 1.9 Å", "MnIr's (110) is (100) on the fcc-like axes that are often used for it", "the potential has no spin, and was given V in place of Mn", "in the search, magnetic MnIr kept its bulk's structure throughout"], "other_endings": [], "bonding": "shortest distance across 2.33 Å (Ir–P, the film's atom first); contacts within 1.17 times their covalent radii and 0.7 Å of both atoms' shortest: Ir–P 7.2 per nm² at 2.33–2.35 Å, Mn–P 7.2 per nm² at 2.65–2.67 Å, Mn–Cd 7.2 per nm² at 2.69–2.72 Å, Ir–Cd 7.2 per nm² at 2.76–2.91 Å", "magnetism": ["bulk MnIr is antiferromagnetic, with 3.4 µB on Mn, which came lowest from 6 collinear starts in VASP's r²SCAN before it was relaxed, by 252 meV for each magnetic atom; longer and non-collinear orders weren't tried, and the real crystal's may differ", "in our DFT code's spheres, which differ from VASP's, its magnetic atoms nearest the interface have 3.6 to 3.7 µB on Mn, against 3.9 µB on Mn at the bare face; inside the slab they have 3.4 µB on Mn", "MnIr's cells are counted as magnetic ones, and its slab's moments needn't cancel", "with spins started as in the bulk, the joined cell has 0.3 µB, and its parts 0.2"], "moments_of_the_structures_atoms_bohr_magnetons": [-0.0, -0.0, 0.0, 0.0, 0.0, -0.0, 0.0, 0.0, 0.0, -0.0, 0.0, 0.0, 0.0, -0.0, 0.0, 0.0, 0.0, 0.0, 0.0, 0.0, 0.01, 0.01, 0.01, -0.01, 0.09, -3.85, 3.51, 0.17, 0.02, -3.36, 3.4, -0.01, -0.13, -3.51, 3.67, 0.02, 0.09, -3.85, 3.52, 0.17, 0.03, -3.36, 3.4, -0.01, -0.12, -3.38, 3.64, 0.03], "structure": {"cell_A": [[5.17, 0.0, 0.0], [0.0, 5.402, 0.0], [0.0, 0.0, 43.2]], "symbols": "Cd P P P P Cd Cd P P P P Cd Cd P P P P Cd Cd P P P P Cd Ir Mn Mn Ir Ir Mn Mn Ir Ir Mn Mn Ir Ir Mn Mn Ir Ir Mn Mn Ir Ir Mn Mn Ir", "substrate_atoms": 24, "positions_from_the_learned_potential_A": [[2.79, 0.64, 7.42], [4.52, 2.5, 7.13], [3.41, 3.84, 8.43], [0.71, 1.5, 8.58], [1.79, 3.02, 9.68], [0.01, 4.85, 10.02], [2.59, 2.16, 11.92], [4.38, 0.32, 12.25], [3.36, 4.18, 13.38], [0.77, 1.23, 13.5], [1.79, 5.08, 14.62], [0.0, 3.24, 14.96], [2.59, 0.54, 16.88], [4.38, 2.38, 17.21], [3.36, 3.93, 18.34], [0.77, 1.48, 18.46], [1.79, 3.02, 19.58], [0.0, 4.86, 19.92], [2.65, 2.16, 21.78], [4.4, 0.29, 22.18], [3.09, 4.35, 23.23], [0.84, 1.23, 23.37], [1.96, 0.07, 24.94], [4.61, 2.88, 24.44], [4.57, 0.11, 36.07], [1.99, 0.11, 36.07], [0.69, 1.46, 34.15], [0.69, 4.16, 34.15], [4.57, 0.11, 32.22], [1.99, 0.11, 32.22], [0.69, 1.46, 30.3], [0.69, 4.16, 30.3], [4.57, 0.11, 28.38], [1.99, 0.11, 28.38], [0.69, 1.46, 26.46], [0.69, 4.16, 26.46], [1.99, 2.81, 36.07], [4.57, 2.81, 36.07], [3.28, 4.16, 34.15], [3.28, 1.46, 34.15], [1.99, 2.81, 32.22], [4.57, 2.81, 32.22], [3.28, 4.16, 30.3], [3.28, 1.46, 30.3], [1.99, 2.81, 28.38], [4.57, 2.81, 28.38], [3.28, 4.16, 26.46], [3.28, 1.46, 26.46]], "relaxed_positions_A": [[2.79, 0.64, 7.42], [4.52, 2.5, 7.13], [3.41, 3.84, 8.43], [0.71, 1.5, 8.58], [1.79, 3.02, 9.68], [0.01, 4.85, 10.02], [2.59, 2.16, 11.92], [4.38, 0.32, 12.25], [3.36, 4.18, 13.38], [0.77, 1.23, 13.5], [1.79, 5.08, 14.62], [0.0, 3.24, 14.96], [2.59, 0.54, 16.88], [4.38, 2.38, 17.21], [3.36, 3.93, 18.34], [0.77, 1.48, 18.46], [1.79, 3.02, 19.58], [0.0, 4.86, 19.92], [2.61, 2.16, 21.82], [4.4, 0.3, 22.19], [3.11, 4.33, 23.27], [0.81, 1.25, 23.4], [1.98, 0.05, 24.91], [4.63, 2.92, 24.6], [4.58, 0.1, 36.23], [2.0, 0.1, 36.23], [0.7, 1.45, 34.31], [0.7, 4.15, 34.31], [4.58, 0.1, 32.39], [2.0, 0.1, 32.39], [0.7, 1.45, 30.47], [0.7, 4.14, 30.47], [4.58, 0.11, 28.51], [2.0, 0.11, 28.61], [0.61, 1.54, 26.64], [0.82, 4.3, 26.57], [2.0, 2.8, 36.23], [4.58, 2.8, 36.23], [3.29, 4.15, 34.31], [3.29, 1.45, 34.31], [2.0, 2.8, 32.39], [4.58, 2.8, 32.39], [3.29, 4.15, 30.47], [3.3, 1.46, 30.47], [2.0, 2.79, 28.5], [4.58, 2.8, 28.55], [3.37, 4.07, 26.69], [3.16, 1.29, 26.52]], "largest_force_eV_per_A": 0.038}, "run_times": ["structure search with the learned potential PET-MAD and D3 (48 atoms): 73 s on 16 vCPUs (Intel Xeon).", "r²SCAN+rVV10 potentials and edges of a bulk crystal in our DFT code (12 atoms): 7 s on 16 vCPUs (AMD EPYC).", "HSE06 band edges of a bulk crystal in our DFT code (12 atoms): 13 s on 16 vCPUs (AMD EPYC).", "r²SCAN+rVV10 relaxation of a slab in our DFT code, 3 runs (24 to 48 atoms): 25 to 479 s each on 16 vCPUs (AMD EPYC, Intel Xeon).", "r²SCAN+rVV10 single point of a slab in our DFT code, 3 runs (24 to 48 atoms): 38 to 144 s each on 16 vCPUs (AMD EPYC, Intel Xeon)."]}